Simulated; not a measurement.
{"formula": "Nb5W4Mn", "space_group": "P4/mmm", "property": "magnetocrystalline anisotropy and orbital moments", "method": {"name": "r²SCAN with spin–orbit coupling, in the projected form, by second variation, summed by tetrahedra", "program": "dft", "known_error": "On 20 ferromagnetic metals in our tests, given their measured structures and orders, it had the measured easy direction for 16 and the anisotropy constant within a factor of two for 10, but another order can reverse its sign. r²SCAN has no unique form for spins that can tilt. On 60 random magnets with small cells, in the DFT code but with smearing, older PAW data and coarser k-meshes, the spin–orbit part in its multicollinear form, which we trust less, differed from the projected form's by a median of 21%, and had the other sign for 6. In the projected form, second variation came within 10% of self-consistent runs for 56 of the 58 of those that had both."}, "notes": ["With so heavy an element, second variation can be a third off a self-consistent result.", "The anisotropy is for 0 K, and includes the dipolar energy. We haven't tested the orbital moments against measurements.", "An element's sites are numbered as they come in the structure.", "The remaining notes are on the crystal's structure and ground state.", "r²SCAN can give a metal moments that are too large, or that the real one lacks, and can choose the wrong order."], "values": {"anisotropy_constant_MJ_per_m3": -0.8, "anisotropy_energy_meV_per_magnetic_atom": -0.82, "easy_plane_at_right_angles_to": "c", "direction_is_clear_of_the_k_point_error": true, "spin_magnetisation_T": 0.07, "orbital_moments_μB": {"spins along c": {"Nb1": -0.004, "Nb3": -0.038, "W1": -0.003, "W2": 0.002, "Mn": 0.016}, "spins along a": {"Nb1": -0.005, "Nb3": -0.04, "W1": -0.001, "W2": -0.005, "Mn": 0.02}}}, "structure": {"cell": {"a": 3.216, "c": 16.013}, "sites": [["Nb", "1a", 0, 0, 0], ["Nb", "2g", 0, 0, 0.2026], ["Nb", "2g", 0, 0, 0.4031], ["W", "2h", 0.5, 0.5, 0.101], ["W", "2h", 0.5, 0.5, 0.3038], ["Mn", "1d", 0.5, 0.5, 0.5]], "relaxed_in": "r²SCAN", "starting_structure": "a guess, made by putting other elements into a known structure and scaling its cell"}, "ground_state": {"method": "r²SCAN", "program": "dft", "energy_above_hull_meV_per_atom": 50, "magnetic_order": "ferrimagnetic"}, "notes_on_the_results": {"notes": ["Spin–orbit coupling is added to the collinear state by second variation. In r²SCAN the spin moments within atomic spheres are Nb3 −0.53, W1 −0.05, Mn 2.58 μB. The magnetic atoms are taken to be those of Mn.", "The spins lie in the plane at right angles to c. Along c they cost 0.82 meV per magnetic atom more, so K = −0.80 MJ/m³, to within about 0.13 from the k-points and how they are summed.", "In meV per magnetic atom, the energy along a less that along c is made of −0.66 from spin–orbit coupling in second variation with smearing, −0.14 from removing the smearing and −0.03 from the dipolar fields between the atoms (without a sample's shape). Half the change in each element's spin–orbit energy is Nb −0.11, W −0.59, Mn −0.15. That splits what two elements cause together equally between them, and would add up to the first part if second order were exact.", "Orbital moments are means over a site's atoms, projected on orthogonalised (Löwdin) atomic orbitals, in second variation, and positive where parallel to the atom's spin.", "The anisotropy field 2|K|/M would be 29.0 T, but no field, magnetic hardness or energy product is given as a value where μ₀M is under 0.2 T.", "The dipolar part is summed over the spin density of the run without spin–orbit coupling. It leaves out each atom's field on itself, taking an atom to be all the points that lie nearest to it.", "In its projected form, r²SCAN sees the spin density only along the direction that is being tested, so a tilt of the spins away from that direction has no exchange field.", "The finest k-mesh has 7,776 points. The directions' energies are summed on it by tetrahedra, which have no smearing but converge more slowly with the k-mesh. The density, the spin and orbital moments and the elements' shares have a Gaussian smearing of 0.1 eV. The PAW data and the cutoff, of 528 eV, are the defaults of the DFT code."]}, "run_times": {"this_property": ["r²SCAN single point (10 atoms, 288 k-points, spin-polarised): 23 s on 4 vCPUs (Intel Xeon).", "NumPy and SciPy, dipolar sum over the spin density: 6 s on 4 vCPUs (Intel Xeon).", "r²SCAN single point with force-theorem magnetic anisotropy, continued from the converged state, 2 runs (10 atoms, 288 k-points, spin-polarised): 3.7 min (2,304-point k-mesh for the non-self-consistent bands) and 8.2 min (7,776-point k-mesh for the non-self-consistent bands) on 4 vCPUs (Intel Xeon).", "Together these used 50 vCPU-minutes."]}}